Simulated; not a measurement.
{"title": "Ordered monolayers of R–PO(OH)₂ (R = pentafluorophenyl) on bare Ag(111)", "method": "Plane-wave PAW DFT in VASP 6.6.1, at 0 K with no vibrations. rev-vdW-DF2 relaxed the structures, and r²SCAN+rVV10, optB88-vdW and BEEF-vdW are single points on those. The three vdW-DFs use VASP's recommended PAW datasets at 500 eV, and r²SCAN+rVV10 harder ones at 600 eV. The single points have real-space projectors, a dipole correction and on a metal a finer mesh of k-points than the relaxations. Smearing is Gaussian, of 0.15 eV on a metal and otherwise 0.03, and energies are extrapolated to none. At each density, rigid molecules with extended chains were packed from random starts, the learned potential PET-MAD-S with D3 relaxed and varied the best of those, and DFT relaxed the lowest few. The free molecule is the lowest of up to four conformers, with its chain extended. A second search on the potential began from the lowest arrangements of the heads and their protons that it had found with ethyl tails.", "known_errors": "This kind of calculation missed our marks against measured monolayers, each of which was compared at its measured density, or else at the one with the lowest energy per molecule. For 33 layers the change of work function was off by 0.5 to 0.6 eV (69 to 87%, by the functional), mostly too negative, which is about as poor as guessing one value. Only 8 of those were measured from a clean face, and there rev-vdW-DF2 was off by 0.4 eV (56%). The tilts of 22 were off by 23° (109%), mostly too large. The thicknesses of 13 were off by 18%, and the densities of 18 by 19%, both mostly too small. The energies are unchecked. A second, harder search of 55 random layers found a packing over 0.1 eV lower for 3 of them, by up to 0.3 eV (16%). It moved their changes of work function, which depend strongly on the packing, by about 0.14 eV (12%) on average, and by up to 1.6 eV. Finer k-points moved 16 layers' energies by at most 0.02 eV (0.3% on average). The layer is a perfect crystal with at most three molecules in its cell, on a flat face. So small a cell can space the heads unevenly, which overstates a layer's crowding. A real layer has disordered chains, domains and pinholes, and may rebuild the face, as thiolates do on Cu, Ag and Au by binding adatoms. The search started from the stated form of the head, with acidic protons free to move, so another form may be lower. No barrier to forming the layer, or to its falling apart, was calculated. The energies leave out the entropy that a gas loses on binding, and any solvent, so they don't by themselves say which density forms. ", "face": {"name": "bare Ag(111)", "made": "The slab was cut from the bulk crystal, with 4 atomic layers. The lowest 2 are held at the bulk's places. It keeps the lattice constants of r²SCAN+rVV10, and was relaxed again in each layer's own cell."}, "molecule": {"formula": "C₆H₂F₅O₃P", "smiles": "OP(=O)(O)c1c(F)c(F)c(F)c(F)c1F", "R": "pentafluorophenyl"}, "equation": "R–PO(OH)₂ → RPO₃H* + ½ H₂", "notation": "* marks what is on the face, and a negative energy is downhill from the clean face and the gas. A tilt is from the face's normal, and the thickness runs from the clean face's highest atom to each molecule's highest, both other than H, and is averaged over the cell's molecules. The change of work function is that of the vacuum level over the face, against that under the slab.", "layers": [{"molecules_per_nm²": 3.97, "area_per_molecule_Å²": 25.2, "molecules_in_the_cell": 2, "k_points": "4×9", "energy_of_the_equation_per_molecule_eV": {"rev-vdW-DF2": -1.48, "r²SCAN+rVV10": -1.85, "optB88-vdW": -1.84, "BEEF-vdW": -1.13}, "energy_per_area_in_rev-vdW-DF2_eV_per_nm²": -5.9, "change_of_work_function_eV": {"rev-vdW-DF2": 0.84, "r²SCAN+rVV10": 0.87, "optB88-vdW": 0.89, "BEEF-vdW": 1.09}, "work_function_of_the_clean_slab_eV": {"rev-vdW-DF2": 4.8, "r²SCAN+rVV10": 4.55, "optB88-vdW": 4.81, "BEEF-vdW": 4.67}, "tilt_of_each_tail_degrees": [11, 6], "thickness_Å": 8.7, "each_molecule's_bonds_to_the_face_Å": ["O–Ag 2.31, O–Ag 2.33", "O–Ag 2.25, O–Ag 2.40, O–Ag 2.49"], "packings_relaxed_with_the_potential": 240, "DFT's_other_packings_above_it_eV_per_molecule": [0.0, 0.02, 0.05, 0.1]}, {"molecules_per_nm²": 3.47, "area_per_molecule_Å²": 28.8, "molecules_in_the_cell": 2, "k_points": "6×6", "energy_of_the_equation_per_molecule_eV": {"rev-vdW-DF2": -1.46, "r²SCAN+rVV10": -1.84, "optB88-vdW": -1.81, "BEEF-vdW": -1.07}, "energy_per_area_in_rev-vdW-DF2_eV_per_nm²": -5.1, "change_of_work_function_eV": {"rev-vdW-DF2": 1.09, "r²SCAN+rVV10": 1.09, "optB88-vdW": 1.1, "BEEF-vdW": 1.29}, "work_function_of_the_clean_slab_eV": {"rev-vdW-DF2": 4.78, "r²SCAN+rVV10": 4.52, "optB88-vdW": 4.78, "BEEF-vdW": 4.64}, "tilt_of_each_tail_degrees": [36, 45], "thickness_Å": 7.7, "each_molecule's_bonds_to_the_face_Å": ["O–Ag 2.34, O–Ag 2.45, O–Ag 2.53, O–Ag 2.56", "O–Ag 2.34, O–Ag 2.35, O–Ag 2.48"], "packings_relaxed_with_the_potential": 240, "DFT's_other_packings_above_it_eV_per_molecule": [0.02, 0.02, 0.04, 0.04]}, {"molecules_per_nm²": 2.78, "area_per_molecule_Å²": 36.0, "molecules_in_the_cell": 1, "k_points": "6×9", "energy_of_the_equation_per_molecule_eV": {"rev-vdW-DF2": -1.35, "r²SCAN+rVV10": -1.68, "optB88-vdW": -1.65, "BEEF-vdW": -1.08}, "energy_per_area_in_rev-vdW-DF2_eV_per_nm²": -3.8, "change_of_work_function_eV": {"rev-vdW-DF2": 0.72, "r²SCAN+rVV10": 0.72, "optB88-vdW": 0.76, "BEEF-vdW": 0.91}, "work_function_of_the_clean_slab_eV": {"rev-vdW-DF2": 4.77, "r²SCAN+rVV10": 4.53, "optB88-vdW": 4.79, "BEEF-vdW": 4.65}, "tilt_of_each_tail_degrees": [36], "thickness_Å": 7.8, "each_molecule's_bonds_to_the_face_Å": ["O–Ag 2.32, O–Ag 2.44, O–Ag 2.47"], "packings_relaxed_with_the_potential": 177, "DFT's_other_packings_above_it_eV_per_molecule": [0.0, 0.29]}], "between_the_densities": {"molecules_per_nm²_with_the_lowest_energy_per_molecule": {"rev-vdW-DF2": 3.97, "r²SCAN+rVV10": 3.97, "optB88-vdW": 3.97, "BEEF-vdW": 3.97}, "one_density_is_within_0.05_eV_of_the_lowest_in_every_method": true, "energy_of_each_added_molecule_eV": {"from 2.78 to 3.47 per nm²": {"rev-vdW-DF2": -1.9, "r²SCAN+rVV10": -2.5, "optB88-vdW": -2.5, "BEEF-vdW": -1.1}, "from 3.47 to 3.97 per nm²": {"rev-vdW-DF2": -1.6, "r²SCAN+rVV10": -1.9, "optB88-vdW": -2.0, "BEEF-vdW": -1.5}}, "note": "An added molecule's energy is a small difference between two layers, which magnifies their errors several times."}, "structure_of_one_layer": {"molecules_per_nm²": 3.47, "cell_Å": [[-7.206, -2.496, 0.0], [1.441, -7.489, 0.0], [0.0, 0.0, 36.0]], "atoms_Å": ["Ag 0.00 -3.33 1.00 held", "Ag -5.77 -6.66 3.35 held", "Ag -4.37 -7.47 5.75", "Ag -2.94 -8.32 8.05", "Ag -1.44 -0.83 1.00 held", "Ag 0.00 -1.66 3.35 held", "Ag -5.80 -4.97 5.71", "Ag -4.33 -5.82 8.07", "Ag -4.32 -5.82 1.00 held", "Ag -2.88 -6.66 3.35 held", "Ag -1.48 -7.47 5.67", "Ag -1.47 -0.85 8.00", "Ag -5.77 -3.33 1.00 held", "Ag -4.32 -4.16 3.35 held", "Ag -2.93 -4.98 5.68", "Ag -1.49 -5.77 7.96", "Ag -5.77 -8.32 1.00 held", "Ag -4.32 -9.15 3.35 held", "Ag -4.37 -2.48 5.70", "Ag -2.91 -3.31 8.03", "Ag -2.88 -3.33 1.00 held", "Ag -1.44 -4.16 3.35 held", "Ag -0.02 -4.96 5.71", "Ag -5.81 -8.29 8.15", "Ag -2.88 -8.32 1.00 held", "Ag -2.88 -1.66 3.35 held", "Ag -1.46 -2.48 5.70", "Ag -0.05 -3.31 8.09", "Ag -1.44 -5.82 1.00 held", "Ag 0.00 -6.66 3.35 held", "Ag 1.40 -7.46 5.72", "Ag -5.78 -3.27 8.03", "O 0.61 -5.87 10.48", "P -0.66 -6.61 10.89", "O -1.27 -7.49 9.80", "O -1.71 -5.59 11.43", "C -0.22 -7.67 12.31", "C -0.33 -9.07 12.33", "F -0.79 -9.76 11.25", "C -0.02 -9.82 13.46", "F -0.20 -11.15 13.48", "C 0.45 -9.18 14.61", "F 0.76 -9.90 15.70", "C 0.59 -7.80 14.62", "F 1.06 -7.17 15.72", "C 0.26 -7.07 13.48", "F 0.42 -5.73 13.53", "H -2.67 -5.60 11.06", "O -6.44 -4.41 9.97", "P -5.46 -5.00 10.99", "O -4.10 -5.38 10.37", "O -6.12 -6.18 11.78", "C -5.17 -3.78 12.31", "C -5.15 -2.41 12.03", "F -5.30 -1.97 10.75", "C -4.94 -1.44 13.00", "F -4.92 -0.14 12.66", "C -4.70 -1.83 14.32", "F -4.46 -0.90 15.26", "C -4.68 -3.18 14.64", "F -4.43 -3.56 15.91", "C -4.91 -4.14 13.65", "F -4.86 -5.43 14.04", "H -6.29 -7.05 11.26"]}, "run_times": ["rev-vdW-DF2 relaxation of a molecule in VASP, with the learned potential PET-MAD-S choosing the steps, 3 runs (17 atoms): 539 to 805 s each on 32 vCPUs (AMD EPYC).", "single points of a molecule in VASP, in rev-vdW-DF2, optB88-vdW, BEEF-vdW (17 atoms): 425 s on 32 vCPUs (AMD EPYC).", "single points of a molecule in VASP, in r²SCAN+rVV10 (17 atoms): 292 s on 32 vCPUs (AMD EPYC).", "rev-vdW-DF2 relaxation of a molecule in VASP, with the learned potential PET-MAD-S choosing the steps (2 atoms): 160 s on 8 vCPUs (AMD EPYC).", "single points of a molecule in VASP, in rev-vdW-DF2, optB88-vdW, BEEF-vdW (2 atoms): 206 s on 8 vCPUs (AMD EPYC).", "single points of a molecule in VASP, in r²SCAN+rVV10 (2 atoms): 183 s on 8 vCPUs (AMD EPYC).", "search over packings with the learned potential PET-MAD-S and D3, 12 runs (52 to 64 atoms): 218 to 408 s each on 32 vCPUs (AMD EPYC, Intel Xeon).", "rev-vdW-DF2 relaxation in VASP, with the learned potential PET-MAD-S choosing the steps, 10 runs (60 to 64 atoms): 1,041 to 2,520 s each on 32 vCPUs (AMD EPYC, Intel Xeon).", "rev-vdW-DF2 relaxation in VASP, with the learned potential PET-MAD-S choosing the steps, 10 runs (20 to 36 atoms): 463 to 3,189 s each on 16 vCPUs (AMD EPYC, Intel Xeon).", "single points in VASP, in rev-vdW-DF2, optB88-vdW, BEEF-vdW, 3 runs (60 to 64 atoms): 1,617 to 2,755 s each on 32 vCPUs (AMD EPYC, Intel Xeon).", "single points in VASP, in r²SCAN+rVV10, 6 runs (20 to 64 atoms): 2,293 to 4,645 s each on 32 vCPUs (AMD EPYC, Intel Xeon).", "single points in VASP, in rev-vdW-DF2, with spin, 2 runs (60 to 64 atoms): 658 to 731 s each on 32 vCPUs (AMD EPYC).", "single points in VASP, in rev-vdW-DF2, optB88-vdW, BEEF-vdW, 5 runs (20 to 36 atoms): 1,706 to 2,390 s each on 16 vCPUs (AMD EPYC, Intel Xeon).", "search over packings with the learned potential PET-MAD-S and D3, 6 runs (32 to 36 atoms): 198 to 343 s each on 16 vCPUs (AMD EPYC).", "single points in VASP, in rev-vdW-DF2, with spin (36 atoms): 673 s on 16 vCPUs (AMD EPYC)."]}